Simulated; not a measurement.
{"formula": "Gd6IrCl11", "space_group": "C2/m", "property": "orbital make-up of the electronic states", "method": {"name": "r²SCAN+rVV10, with Löwdin's projections of the states", "program": "our DFT code", "known_error": "In our tests on 61 crystals, our DFT code and VASP agreed within 0.05 eV on a centre and 1 point on a share nine times in ten, but another choice of orbitals often changes a share by 10 to 60% of itself, and typically moves a centre by 0.1 eV, or by 0.3 for an early metal's d and 0.7 for a metal's p."}, "notes": ["Our DFT code projects the states on free atoms' orbitals, made orthogonal by Löwdin's method, and our own script averages over energy, so counts and shares are approximate.", "A shell's centre is the mean energy of the middle 80% of its filled states, over all its element's atoms, and its marks are the means around their 10% and 90% points. Its count includes its share of the bonds, so a formally empty shell has one too.", "r²SCAN puts Gd's filled 4f states about 3 eV too high, and its empty ones too low.", "Energies are from the valence-band top, and states are counted down to −12 eV, or −17 for Gd 5d and Cl 3p. A shell may have gaps between its marks, so its centre is a mean and needn't be a level. Weight in a distant band can pull a mark far out, and the centre too.", "The shares of the highest filled and the lowest empty state are means over any states that are degenerate with them. Those within 0.3 eV can differ, since a flatter band nearby can outweigh that state.", "The rest of the states lies in shells that aren't named, such as most elements' outer s, or in no orbital, as between the atoms. Most metals' empty p shells aren't projected on, so their neighbours' counts and shares take in part of that weight.", "The d shell of Gd is wide enough to take in part of the neighbours' states, so its weight in the filled states can be too high.", "These states are calculated without spin–orbit coupling, which would split Gd 4f and Ir 5d.", "The remaining notes are on the crystal's structure and ground state.", "With spin–orbit coupling a gap in r²SCAN+rVV10 is usually too narrow, so it needn't be nearer the real one than the gap without.", "r²SCAN+rVV10 can choose the wrong magnetic order, or give one to a crystal that really has none."], "caution": "The crystal's structure or ground state is in some doubt; see the notes after the results.", "values": {"filled_shells": {"Gd 5d": {"electrons_per_atom": 1.7, "centre_eV": -3.72, "lower_mark_eV": -6.9, "upper_mark_eV": -0.2}, "Gd 4f": {"electrons_per_atom": 7.1, "centre_eV": -6.19, "lower_mark_eV": -6.6, "upper_mark_eV": -5.5}, "Ir 5d": {"electrons_per_atom": 7.9, "centre_eV": -2.72, "lower_mark_eV": -3.4, "upper_mark_eV": -2.3}, "Cl 3p": {"electrons_per_atom": 5.4, "centre_eV": -5.6, "lower_mark_eV": -7.1, "upper_mark_eV": -4.5}}, "shares_within_0.3_eV_of_the_valence_band_top_percent": {"Gd 5d": 74, "Cl 3p": 6, "Gd 4f": 4, "the rest": 16}, "shares_within_0.3_eV_of_the_conduction_band_bottom_percent": {"Gd 4f": 95, "Gd 5d": 3, "the rest": 1}, "shares_of_the_highest_filled_state_percent": {"Gd 5d": 68, "Cl 3p": 8, "Gd 4f": 7, "the rest": 17}, "shares_of_the_lowest_empty_state_percent": {"Gd 4f": 67, "Gd 5d": 22, "Cl 3p": 2, "the rest": 9}}, "structure": {"cell": {"a": 10.156, "b": 12.358, "c": 7.11, "beta": 95.04}, "sites": [["Gd", "4i", 0.1935, 0, 0.2427], ["Gd", "8j", 0.1392, 0.1544, 0.7725], ["Ir", "2a", 0, 0, 0], ["Cl", "2c", 0, 0, 0.5], ["Cl", "4i", 0.3111, 0, 0.6315], ["Cl", "8j", 0.1218, 0.2201, 0.3636], ["Cl", "8j", 0.1505, 0.3576, 0.9365]], "relaxed_in": "r²SCAN+rVV10", "starting_structure": "a guess, made by putting other elements into another crystal's structure, and relaxing or resizing it with learned potentials"}, "ground_state": {"method": "r²SCAN+rVV10", "program": "our DFT code", "energy_above_hull_meV_per_atom": 5, "magnetic_order": "antiferromagnetic"}, "notes_on_the_results": {"notes": ["The remaining notes are on the crystal's structure and ground state.", "At its size, the gap in r²SCAN+rVV10 is typically 20 to 40% too narrow, by our tests, and can be under half the real one."]}, "run_times": {"this_property": ["Our DFT code, r²SCAN+rVV10 single point with density of states (18 atoms, 4×4×4 k-mesh, 392-point k-mesh for the density of states, spin-polarised): 10 min on 16 vCPUs (Intel Xeon)."]}}